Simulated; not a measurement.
{"formula": "NaPtAtO6", "space_group": "P312", "property": "effective masses", "method": {"name": "r²SCAN without spin–orbit coupling or phonons, as the bare bands' conductivity masses, averaged over each edge's carriers at 300 K", "program": "The DFT code and BoltzTraP2 26.3.1"}, "notes": ["A carrier's mass is the harmonic mean over directions.", "The distance to the next band is the least at one k-point, among the states within 0.1 eV of the edge.", "Spin–orbit coupling on its heavy atoms can change the masses markedly.", "The remaining notes are on the crystal's structure and ground state.", "Nearly all the compounds of At from which the hull is built are copies of like elements' compounds, so a missing competing phase is likelier than usual.", "Spin–orbit coupling, left out unless a result names it, is strong in At. In our r²SCAN tests it raised four astatides' formation energies by 0.2 eV per At atom, lowered KAtF₄'s by as much, and narrowed the astatides' gaps by up to 0.9 eV."], "caution": "Some of these results are doubtful; see the notes after them.", "structure": {"cell": {"a": 5.325, "c": 5.056}, "sites": [["Na", "1a", 0, 0, 0], ["Pt", "1d", "1/3", "2/3", 0.5], ["At", "1f", "2/3", "1/3", 0.5], ["O", "6l", 0.0098, 0.3671, 0.7146]], "relaxed_in": "r²SCAN", "starting_structure": "a guess, made by putting other elements into another crystal's structure, with its cell estimated from like compounds, by learned potentials and a fit to DFT's volumes"}, "values": {"electron_mass_mₑ": 1.4, "electron_masses_by_direction_mₑ": {"in the ab plane": 1.8, "along c": 0.9}, "electron_density_of_states_mass_mₑ": 1.3, "effective_density_of_conduction_states_at_300_K_per_cm3": 3.8e+19, "conduction_bottom_at": "Γ", "distance_to_the_next_conduction_band_eV": 2.31, "hole_mass_mₑ": 3.1, "hole_masses_by_direction_mₑ": {"in the ab plane": 2.8, "along c": 3.8}, "hole_density_of_states_mass_mₑ": 9.1, "effective_density_of_valence_states_at_300_K_per_cm3": 6.9e+20, "valence_top_at": "M", "distance_to_the_next_valence_band_eV": 0.03}, "ground_state": {"method": "r²SCAN", "program": "dft", "energy_above_hull_meV_per_atom": 71, "magnetic_order": "none"}, "notes_on_the_results": {"notes": ["The gap of these bands, 0.90 eV, is well under HSE06's with spin–orbit coupling, 1.77, so their edges may be other states than the real ones, or have other shapes.", "The remaining notes are on the crystal's structure and ground state.", "In our tests on compounds of Rh, Ir, Pd, Pt or Au with oxygen or a halogen, so narrow a gap in r²SCAN was typically 45 to 65% narrower than HSE06's, which may itself be too wide."], "on_the_method": {"known_error": "We have no test on bands as narrow as its holes', whose masses depend strongly on the functional, and whose real carriers often hop as small polarons."}}, "run_times": {"this_property": ["r²SCAN single point with band energies (9 atoms, 6×6×6 k-mesh, bands at 65 k-points): 30 s on 4 vCPUs (Intel Xeon).", "r²SCAN single point with band energies, 4 runs (9 atoms, 6×6×6 k-mesh): from 18 s (bands at 257 k-points) to 25 s (bands at 320 k-points) on 16 vCPUs (Intel Xeon), summing to 85 s.", "BoltzTraP2, band interpolation and Boltzmann transport (9 atoms, 4 bands, 568 irreducible k-points): 9 s on 4 vCPUs (AMD EPYC).", "Together these used 25 vCPU-minutes."]}}